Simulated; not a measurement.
{"formula": "Ca8AuSb5", "space_group": "I-4", "property": "Bader charges", "method": {"name": "r²SCAN+rVV10, with Bader's analysis of the density", "program": "our DFT code", "known_error": "In our tests on over 100 crystals, our DFT code's and VASP's mean charges of an element differed by 0.01 e in the median, and by about 0.3 e at most, in perchlorates, where our DFT code's match a calculation with all the electrons."}, "notes": ["A Bader charge is not an oxidation state: in a salt it's usually smaller, and in an alloy it also counts how the atoms share the space.", "Our own script averages the atoms' charges, and gives any maximum of the density on a bond between two like atoms of a non-metal or metalloid to those atoms.", "The values leave out spin–orbit coupling.", "The remaining notes are on the crystal's structure and ground state.", "Without spin–orbit coupling, a narrow gap in r²SCAN+rVV10 of a compound of Sb, Te, Hg or Tl can be too wide as well as too narrow.", "With spin–orbit coupling a gap in r²SCAN+rVV10 is usually too narrow, so it needn't be nearer the real one than the gap without."], "values": {"mean_charges_e": {"Ca": 1.39, "Au": -1.17, "Sb": -1.99}, "mean_basin_volumes_Å3": {"Ca": 15.3, "Au": 42.2, "Sb": 49.8}}, "structure": {"cell": {"a": 9.39, "c": 9.395}, "sites": [["Ca", "8g", 0.0724, 0.329, 0.9525], ["Ca", "8g", 0.077, 0.1813, 0.3133], ["Au", "2a", 0, 0, 0], ["Sb", "2c", 0, 0.5, 0.25], ["Sb", "8g", 0.1317, 0.2506, 0.6328]], "relaxed_in": "r²SCAN+rVV10", "starting_structure": "a guess, made by putting other elements into another crystal's structure, and relaxing or resizing it with learned potentials"}, "ground_state": {"method": "r²SCAN+rVV10", "program": "our DFT code", "energy_above_hull_meV_per_atom": 22, "magnetic_order": "none"}, "run_times": {"this_property": ["Our DFT code, r²SCAN+rVV10 single point with Bader charges (14 atoms, 96 k-points): 52 s on 4 vCPUs (AMD EPYC)."]}}